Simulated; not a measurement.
{"series": "Adsorption of GaEt3 on metals with adsorbed O", "what_changes": "the metal, with its usual cover of O", "about": "These values are gathered from the members' own records, and the series may have further members that aren't given here. A pair of members is compared in the methods that have both. The methods disagree on it if two put it in opposite orders, each by more than any stated margin, and it's otherwise too close to tell if one is within that margin. Signs are counted likewise. A percentage is null where the mean size is within the margin. Agreement between methods doesn't show that they're right.", "quantities": [{"quantity": "adsorption energy, in eV", "methods_and_checks": ["Plane-wave PAW DFT, with one adsorbate in a periodic slab's cell. A learned potential proposed the poses, r²SCAN+rVV10 relaxed the best, and the other functionals took its lowest structure, which they relaxed again on metals and left as it was elsewhere, so another form may be lower in them. Each value is for the lowest structure found in which the adsorbate stays whole, counted from the clean slab and the free adsorbate, and is negative for binding. A member that reacted in every start, or in effect in its lowest structure, is missing. Reactions weren't searched for and no barrier was calculated, so a member with no remark on a lower product may be only metastable too. Members can also differ in their cell, as each one's coverage shows, and unlike surfaces in their slab's thickness and in how fully they're ended."], "members": [{"member": "Mo(110), with half a layer of O in threefold hollows (2×1)", "note": "0.9 per nm²; Ga bonded to the surface's O at 2.16 Å; the search also met a lower product of a reaction, at -2.08 eV in r²SCAN+rVV10; its class is unchecked against measurements", "r²SCAN+rVV10": -1.31, "rev-vdW-DF2": -1.06, "vdW-DF2": -0.9}, {"member": "Ru(0001), with a quarter layer of O in hcp hollows (2×2)", "note": "1.0 per nm²; Ga bonded to the surface's O at 2.06 Å; the search also met a lower product of a reaction, at -2.53 eV in r²SCAN+rVV10; its class is unchecked against measurements", "r²SCAN+rVV10": -2.08, "rev-vdW-DF2": -1.64, "vdW-DF2": -1.26}, {"member": "W(110), with half a layer of O in threefold hollows (2×1)", "note": "0.9 per nm²; Ga bonded to the surface's O at 2.26 Å; its class is unchecked against measurements", "r²SCAN+rVV10": -1.17, "rev-vdW-DF2": -0.94, "vdW-DF2": -0.84}, {"member": "Ir(111), with a quarter layer of O in fcc hollows (2×2)", "note": "1.0 per nm²; Ga bonded to the surface's O at 2.05 Å; the search also met a lower product of a reaction, at -3.93 eV in r²SCAN+rVV10; its class is unchecked against measurements", "r²SCAN+rVV10": -1.89, "rev-vdW-DF2": -1.5, "vdW-DF2": -1.11}], "agreement": {"margin": 0.05, "all methods": {"on_each_member's_sign": {"agree": 4, "disagree": 0}, "on_each_pair's_order": {"agree": 6, "disagree": 0}}, "rev-vdW-DF2 against r²SCAN+rVV10": {"on_each_member's_sign": {"agree": 4, "disagree": 0}, "on_each_pair's_order": {"agree": 6, "disagree": 0}, "mean_difference": 0.328, "mean_absolute_difference_as_percent_of_the_mean_size": 20.3, "mean_absolute_difference_in_changes_between_members_as_percent_of_their_mean_size": 23.3}, "vdW-DF2 against r²SCAN+rVV10": {"on_each_member's_sign": {"agree": 4, "disagree": 0}, "on_each_pair's_order": {"agree": 6, "disagree": 0}, "mean_difference": 0.585, "mean_absolute_difference_as_percent_of_the_mean_size": 36.3, "mean_absolute_difference_in_changes_between_members_as_percent_of_their_mean_size": 55.6}}}]}